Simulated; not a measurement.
{"formula": "BaCaMgSb2", "space_group": "Cmc2_1", "property": "Seebeck coefficient against doping and temperature", "of": {"carriers": "holes"}, "method": {"name": "Boltzmann equation at a constant relaxation time, on HSE06's bands with spin–orbit coupling, as our own script fitted them to its levels and r²SCAN's", "program": "The DFT code and BoltzTraP2 26.3.1", "known_error": "In our tests on 16 doped crystals with gaps under 1 eV in r²SCAN, it missed 66 measured coefficients by 20 μV/K in the median, and nine in ten by under 70. Our checks add no k-points between the lines that a note describes, so a value can occasionally be off by several times what they show, above all where many bands cross near an edge, as in a supercell."}, "notes": ["Each mass is that of one parabolic band with as many holes and the same conductivity or Seebeck coefficient. Those are of the holes alone, and count the undoped crystal's own among them.", "The values without an axis are for grains of all orientations side by side.", "While one sign of carrier conducts, the coefficient depends on how the relaxation time changes with energy, and not on its length. The second set of values has scattering in proportion to the density of states, which in doped crystals missed measurements by more, nearly always falling short, and sometimes had the wrong sign.", "Doping only moves the Fermi level in the static crystal's bands, which is crude at 10²¹ per cm³. Phonon drag and polarons are left out, and whether the crystal can be so doped or so heated isn't calculated.", "The remaining notes are on the crystal's structure and ground state.", "Without spin–orbit coupling, a narrow gap in r²SCAN+rVV10 of a compound of Sb, Te, Hg or Tl can be too wide as well as too narrow."], "caution": "Some of these results are doubtful; see the notes after them.", "values": {"net_doping_per_cm3": [1e+18, 1e+19, 1e+20, 1e+21], "seebeck_coefficient_microvolt_per_K": {"300 K": [351, 169, 53, null], "600 K": [449, 259, 108, null], "900 K": [257, 321, 158, null]}, "seebeck_coefficient_with_scattering_by_density_of_states_microvolt_per_K": {"300 K": [293, 116, 12, null], "600 K": [380, 191, 38, null], "900 K": [219, 240, 72, null]}, "seebeck_coefficient_by_axis_microvolt_per_K": {"a": {"300 K": [357, 175, 61, null], "600 K": [455, 273, 126, null], "900 K": [-49, 332, 185, null]}, "b": {"300 K": [352, 169, 49, null], "600 K": [446, 255, 100, null], "900 K": [299, 314, 150, null]}, "c": {"300 K": [349, 167, 52, null], "600 K": [448, 256, 104, null], "900 K": [424, 319, 152, null]}}, "conductivity_over_relaxation_time_1e18_per_ohm_m_s": {"300 K": [0.093, 0.89, 6.6, null], "600 K": [0.079, 0.76, 6.1, null], "900 K": [0.11, 0.65, 5.4, null]}, "conductivity_over_relaxation_time_by_axis_1e18_per_ohm_m_s": {"a": {"300 K": [0.048, 0.47, 3.9, null], "600 K": [0.044, 0.43, 3.8, null], "900 K": [0.099, 0.4, 3.6, null]}, "b": {"300 K": [0.049, 0.47, 3.4, null], "600 K": [0.041, 0.4, 3.0, null], "900 K": [0.051, 0.33, 2.6, null]}, "c": {"300 K": [0.18, 1.7, 13, null], "600 K": [0.15, 1.5, 11, null], "900 K": [0.17, 1.2, 10, null]}}, "undoped_seebeck_coefficient_microvolt_per_K": {"300 K": -26, "600 K": -55, "900 K": -68}, "undoped_seebeck_coefficient_with_scattering_by_density_of_states_microvolt_per_K": {"300 K": 137, "600 K": -1, "900 K": -48}, "undoped_seebeck_coefficient_by_axis_microvolt_per_K": {"a": {"300 K": -803, "600 K": -475, "900 K": -360}, "b": {"300 K": 179, "600 K": 56, "900 K": 7}, "c": {"300 K": 768, "600 K": 419, "900 K": 295}}, "undoped_conductivity_over_relaxation_time_1e18_per_ohm_m_s": {"300 K": 4.8e-06, "600 K": 0.0062, "900 K": 0.088}, "undoped_conductivity_over_relaxation_time_by_axis_1e18_per_ohm_m_s": {"a": {"300 K": 6.5e-06, "600 K": 0.0088, "900 K": 0.13}, "b": {"300 K": 2.2e-06, "600 K": 0.0028, "900 K": 0.039}, "c": {"300 K": 5.8e-06, "600 K": 0.0071, "900 K": 0.096}}, "undoped_carriers_of_each_sign_per_cm3": {"300 K": 26000000000000.0, "600 K": 3.7e+16, "900 K": 5.9e+17}, "fermi_level_below_the_valence_band_top_eV": {"300 K": [-0.04, 0.04, 0.19, null], "600 K": [-0.14, -0.01, 0.17, null], "900 K": [-0.25, -0.09, 0.13, null]}, "conductivity_mass_in_electron_masses": {"300 K": [0.3, 0.32, 0.43, null], "600 K": [0.36, 0.37, 0.47, null], "900 K": [0.43, 0.44, 0.52, null]}, "seebeck_mass_in_electron_masses": {"300 K": [0.33, 0.34, 0.38, null], "600 K": [0.36, 0.37, 0.43, null], "900 K": [0.41, 0.42, 0.48, null]}, "highest_power_factor_over_relaxation_time_1e10_W_per_m_K2_s": {"300 K": 2.6, "600 K": 7.6, "900 K": 15}, "doping_at_that_power_factor_per_cm3": {"300 K": 2e+19, "600 K": 4e+20, "900 K": 3e+20}, "seebeck_coefficient_at_that_power_factor_microvolt_per_K": {"300 K": 138, "600 K": 66, "900 K": 102}, "with_a_coefficient_of_at_least_100_microvolt_per_K": {"highest_power_factor_over_relaxation_time_1e10_W_per_m_K2_s": {"600 K": 7.1}, "doping_at_that_power_factor_per_cm3": {"600 K": 7e+19}, "seebeck_coefficient_at_that_power_factor_microvolt_per_K": {"600 K": 129}}, "gap_of_these_bands_eV": 0.63}, "structure": {"cell": {"a": 4.768, "b": 18.712, "c": 7.408}, "sites": [["Ba", "4a", 0, 0.1978, 0], ["Ca", "4a", 0, 0.0208, 0.2875], ["Mg", "4a", 0, 0.4068, 0.117], ["Sb", "4a", 0, 0.1643, 0.5167], ["Sb", "4a", 0, 0.4425, 0.5036]], "relaxed_in": "r²SCAN+rVV10", "starting_structure": "a guess, made by putting other elements into another crystal's structure, and relaxing or resizing it with learned potentials"}, "ground_state": {"method": "r²SCAN+rVV10", "program": "dft", "energy_above_hull_meV_per_atom": 0, "magnetic_order": "none"}, "notes_on_the_results": {"notes": ["The bands are r²SCAN's, corrected by a fit to HSE06's own levels at 42 k-points. Near the edges the fit misses a point that is left out of it by about 3 meV, on average.", "The bands have a gap of 0.63 eV, against a gap of 0.50 eV in r²SCAN with spin–orbit coupling.", "Within 0.3 eV of their top, the valence bands have maxima at Γ (one valley).", "The sums count the calculated bands' states within 1.2 eV of the band edges, with BoltzTraP2's limit on the Fermi function's argument (fd._FD_XMAX) set to 60. For the second set, our script finds the mean squared velocity at each energy in bins of 0.005 meV, on up to eight randomly shifted k-meshes.", "BoltzTraP2 interpolated the bands from 341 k-points that symmetry leaves distinct, and misses further points near the edges by about 1 meV. The crystal's lattice planes lie up to 9.4 Å apart, so each k-point near a band edge was put on a line of 16 across the zone, at right angles to those planes. As a check, the sums were repeated with lines of half as many, and with a Fourier series that is smoother from one line to the next, each time with other random shifts. That changes the given tables of Seebeck coefficients and conductivities by 2% or less, with a coefficient's size taken as at least 86 μV/K and at most 500.", "The undoped crystal's own electrons and holes change the coefficient by 10 μV/K or more up to 10¹⁸ per cm³ at 900 K, and the second set's often at heavier doping and lower temperature too. Those values hang on the gap, and on giving electrons and holes the same relaxation time.", "The undoped values hang on the gap, and the coefficient above all on the assumption that electrons and holes have the same relaxation time. At 300 K the two sets disagree even in its sign, so the bands alone don't settle it. At 300 and 600 K they hold only for a perfect crystal, since a real one's defects can outnumber so few carriers.", "A null Seebeck coefficient at one doping is where the Fermi level would lie over 0.5 eV beyond the gap, which wasn't calculated.", "The highest power factor is sought among the dopings of 10¹⁷ to 10²¹ per cm³ that give the coefficient the carriers' own sign, and leave the Fermi level within 0.5 eV of the gap. At 600 K its coefficient is under 100 μV/K in size, so the carriers' own conduction of heat would leave a poor thermoelectric."]}, "run_times": {"this_property": ["r²SCAN single point, 2 runs (10 atoms): 17 s (36 k-points) and 23 s (144 k-points) on 4 vCPUs (AMD EPYC).", "r²SCAN single point with band energies (10 atoms, 80 k-points, bands at 102 k-points): 20 s on 16 vCPUs (AMD EPYC).", "r²SCAN single point with band energies, 2 runs (10 atoms, 80 k-points): 24 s (bands at 7 k-points) and 28 s (bands at 18 k-points) on 4 vCPUs (AMD EPYC).", "r²SCAN+SOC single point with band energies, 5 runs (10 atoms, 60 k-points): from 20 s (bands at 14 k-points) to 58 s (bands at 74 k-points) on 16 vCPUs (AMD EPYC), summing to 2.8 min.", "Gaussian-process model of a hybrid's correction to the bands, 3 runs: 1 to 2 s each on 4 vCPUs, summing to 4 s.", "HSE06+SOC single point with band energies, 4 runs (10 atoms, 36 k-points, light settings): from 1.7 min (bands at 6 k-points) to 2.2 min (bands at 9 k-points) on 32 vCPUs (AMD EPYC), summing to 7.9 min.", "r²SCAN+SOC single point with band energies, 2 runs (10 atoms, 60 k-points, bands at 103 k-points): 2.2 to 2.5 min each on 16 vCPUs (Intel Xeon).", "BoltzTraP2, band interpolation and Boltzmann transport, 3 runs (10 atoms, 12 bands): from 12 s to 29 s (both of those: 341 irreducible k-points) on 4 vCPUs (AMD EPYC), summing to 64 s.", "BoltzTraP2, band interpolation and search for valleys (10 atoms, 12 bands, 141 irreducible k-points): 7 s on 4 vCPUs (AMD EPYC).", "Together these used 6.5 vCPU-hours."]}}